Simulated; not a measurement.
{"formula": "AgRe4O8F13", "space_group": "C2", "property": "Bader charges", "method": {"name": "r²SCAN+rVV10, with Bader's analysis of the density", "program": "our DFT code", "known_error": "In our tests on over 100 crystals, our DFT code's and VASP's mean charges of an element differed by 0.01 e in the median, and by about 0.3 e at most, in perchlorates, where our DFT code's match a calculation with all the electrons."}, "notes": ["Sites are numbered by element in the order of the structure's list, and are given only where an element's atoms differ by 0.05 e or more.", "A Bader charge is not an oxidation state: in a salt it's usually smaller, and in an alloy it also counts how the atoms share the space.", "Our own script averages the atoms' charges, and gives any maximum of the density on a bond between two like atoms of a non-metal or metalloid to those atoms.", "The values leave out spin–orbit coupling.", "The remaining notes are on the crystal's structure and ground state.", "r²SCAN+rVV10 puts Cu's and Ag's filled d levels too high, so such a compound's gap is typically 1 to 2 eV too narrow, and can close.", "With spin–orbit coupling a gap in r²SCAN+rVV10 is usually too narrow, so it needn't be nearer the real one than the gap without."], "structure": {"cell": {"a": 27.102, "b": 4.832, "c": 5.232, "beta": 96.72}, "sites": [["Ag", "2a", 0, 0, 0], ["Re", "4c", 0.0746, 0.4173, 0.544], ["Re", "4c", 0.1964, 0.9407, 0.1078], ["O", "4c", 0.0765, 0.2379, 0.266], ["O", "4c", 0.1323, 0.5436, 0.6077], ["O", "4c", 0.1443, 0.7556, 0.1143], ["O", "4c", 0.1818, 0.2403, 0.2409], ["F", "2b", 0, 0.2624, 0.5], ["F", "4c", 0.0446, 0.7274, 0.3817], ["F", "4c", 0.0462, 0.568, 0.8366], ["F", "4c", 0.0822, 0.1066, 0.756], ["F", "4c", 0.1859, 0.0472, 0.7678], ["F", "4c", 0.2328, 0.6193, 0.9377], ["F", "4c", 0.2334, 0.7915, 0.3894]], "relaxed_in": "r²SCAN+rVV10", "starting_structure": "a guess, made by putting other elements into another crystal's structure, and relaxing or resizing it with learned potentials"}, "values": {"mean_charges_e": {"Ag": 0.9, "Re": 3.2, "O": -0.7, "F": -0.63}, "charges_of_unlike_sites_e": {"O1": -0.74, "O2": -0.68, "O3": -0.68, "O4": -0.68, "F1": -0.75, "F2": -0.6, "F3": -0.65, "F4": -0.6, "F5": -0.57, "F6": -0.72, "F7": -0.55}, "mean_basin_volumes_Å3": {"Ag": 18.8, "Re": 9.0, "O": 14.8, "F": 12.9}}, "ground_state": {"method": "r²SCAN+rVV10", "program": "our DFT code", "energy_above_hull_meV_per_atom": 0, "magnetic_order": "none"}, "notes_on_the_results": {"notes": ["The remaining notes are on the crystal's structure and ground state.", "The crystal's relaxation began in space group P1 with 26 atoms in the primitive cell, and ended within 0.03 Å of the higher symmetry of space group C2."]}, "run_times": {"this_property": ["Our DFT code, r²SCAN+rVV10 single point with Bader charges (26 atoms, 144 k-points): 69 s on 16 vCPUs (Intel Xeon)."]}}